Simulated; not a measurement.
{"property": "segregation of a dopant, solute or vacancy to a planar fault", "host": "AlAs", "host_structure": "zinc-blende", "fault": "antiphase boundary on (1 1 0)", "guest": "interstitial Cu, at a charge of +1", "series": ["Interstitials at the antiphase boundary on (1 1 0) in zinc-blende AlAs"], "definition": "A segregation energy is that of the cell with the guest at a site, less that with it at the reference, 9.1 Å from the fault's middle. A negative one means that the fault binds the guest. The two elements change places across the boundary, so that as built like atoms bond, as many of each. As the clean fault relaxed, its two sides moved 0.4 Å sideways from the ideal structure's. The cell has a uniform background of opposite charge, and no free carriers. The record is for this charge alone, which needn't be the stable one.", "method": "r²SCAN, with plane waves and PAW, in a fixed periodic cell of 216 sites, in which the faults lie 18 Å apart and the guest 11.4 Å from its images. The learned potential PET-MAD, which knows no charge, relaxed 36 starts, in the empty spheres and bonds near the fault and far from it. r²SCAN relaxed every atom from 23 starts, among them the potential's lowest forms, shaken and without symmetry. The plane waves faded out smoothly about a cutoff of 450 eV, with Gaussian smearing of 0.01 eV, and energies are taken to zero width. The k-mesh was 2×2×1, shifted off Γ. The DFT code's search for lower electronic states ran on each final structure, and included magnetic ones. HSE06 and PBEsol repeated the main sites as single points on r²SCAN's structures, at 360 and 360 eV. The structures were scaled by 0.999 for PBEsol, which brings the pure host to that functional's own volume. There is no spin–orbit coupling, and no vibration or temperature. Neighbours are listed out to 3.00 Å, or to 1.22 times the nearest one's distance if that is more.", "known_errors": "No segregation energy has been checked against a measurement. Wider or longer cells moved ten guests' energies by 0.003 eV (3%) on average, and at most by 0.019. A search with about three times the starts, and harder shakes, changed one of 32 cases drawn at random by over 0.01 eV: an interstitial H, by 0.08. None of those guests had a lone pair.", "segregation_energy_on_the_lowest_site_found_in_the_fault's_own_layers_eV": {"r2SCAN": -0.208, "HSE06": -0.094, "PBEsol": -0.122}, "agreement": "The methods agree on the sign. They span 0.114, or 81% of their mean size.", "sites": [{"height_ang": 0.0, "segregation_energy_eV": {"r2SCAN": -0.208, "HSE06": -0.094, "PBEsol": -0.122}, "r2SCAN": {"neighbours_ang": "4 Al at 2.452, 2 As at 2.581", "gap_on_a_mesh_that_misses_the_band_edges_eV": 0.92}}, {"height_ang": 0.0, "segregation_energy_eV": {"r2SCAN": 0.24}, "r2SCAN": {"neighbours_ang": "4 As at 2.425, 2 Al at 2.473", "gap_on_a_mesh_that_misses_the_band_edges_eV": 1.04}}, {"height_ang": -1.3, "segregation_energy_eV": {"r2SCAN": -0.145}, "r2SCAN": {"neighbours_ang": "1 As at 2.420, 2 As at 2.537, 1 Al at 2.546, 1 Al at 2.599, 2 Al at 2.723", "gap_on_a_mesh_that_misses_the_band_edges_eV": 1.11}}, {"height_ang": 3.04, "segregation_energy_eV": {"r2SCAN": 0.188}, "r2SCAN": {"neighbours_ang": "1 As at 2.409, 1 As at 2.434, 1 As at 2.445, 1 Al at 2.486, 1 Al at 2.498, 1 Al at 2.524", "gap_on_a_mesh_that_misses_the_band_edges_eV": 1.06}}, {"height_ang": -3.25, "segregation_energy_eV": {"r2SCAN": 0.092}, "r2SCAN": {"neighbours_ang": "2 As at 2.420, 1 As at 2.444, 1 As at 2.669, 1 Al at 2.705, 2 Al at 2.785", "gap_on_a_mesh_that_misses_the_band_edges_eV": 0.98}}, {"height_ang": -5.1, "segregation_energy_eV": {"r2SCAN": -0.029}, "r2SCAN": {"neighbours_ang": "1 As at 2.483, 3 As at 2.494, 2 Al at 2.859, 1 Al at 2.876, 1 Al at 2.883, 2 Al at 2.930", "gap_on_a_mesh_that_misses_the_band_edges_eV": 1.31}}, {"height_ang": -7.06, "segregation_energy_eV": {"r2SCAN": 0.011}, "r2SCAN": {"neighbours_ang": "1 As at 2.492, 3 As at 2.499, 3 Al at 2.864, 3 Al at 2.901", "gap_on_a_mesh_that_misses_the_band_edges_eV": 1.41}}, {"height_ang": 9.09, "role": "the reference", "stands_at_eV": 0.0, "r2SCAN": {"neighbours_ang": "2 As at 2.487, 2 As at 2.497, 1 Al at 2.863, 5 Al at 2.896", "gap_on_a_mesh_that_misses_the_band_edges_eV": 1.45}}], "clean_fault_r2SCAN": {"energy_mJ_per_m2": 978, "expansion_along_the_normal_ang": 0.1, "volume_for_each_site_ang3": 23.02}, "perfect_crystal_r2SCAN": {"space_group": "F-43m (216)", "unstrained_cell_to_which_the_indices_refer": {"a_ang": 5.679, "b_ang": 5.679, "c_ang": 5.679, "alpha": 90.0, "beta": 90.0, "gamma": 90.0}, "bulk_modulus_at_fixed_shape_and_sites_GPa": 76, "unstrained_gap_eV": 1.81}, "structures_r2SCAN": {"about": "The atoms are those nearest the guest, in Å from it, with z along the fault's normal.", "cell_ang": [[0.0, 11.358, 0.0], [-12.047, 0.0, 0.0], [0.0, 0.0, 36.341]], "at_a_height_of_0.0_ang": ["Cu 0.000 0.000 0.000", "Al 2.044 -0.833 1.066", "Al -2.044 -0.833 1.066", "Al -2.044 0.834 -1.066", "Al 2.044 0.834 -1.066", "As 0.000 -2.323 1.125", "As 0.000 2.323 -1.125", "Al 0.000 -1.889 -3.050", "Al 0.000 1.890 3.050", "As 0.000 -3.431 -1.082", "As 0.000 3.431 1.082", "As -2.021 -0.494 -3.117", "As -2.021 0.495 3.117", "As 2.021 -0.494 -3.117", "As 2.021 0.495 3.117"], "at_the_reference": ["Cu 0.000 0.000 0.000", "As 0.000 -1.426 -2.037", "As 0.000 -1.426 2.037", "As 2.034 1.448 0.000", "As -2.034 1.448 0.000", "Al 0.000 -2.863 0.000", "Al 2.038 0.015 -2.056", "Al -2.038 0.015 -2.056", "Al -2.038 0.015 2.056", "Al 2.038 0.015 2.056", "Al 0.000 2.897 0.000"]}, "run_times": ["r²SCAN relaxation of the perfect crystal, in the DFT code (2 atoms): 7 s on 8 vCPUs (AMD EPYC).", "a search of a boundary's structures on the learned potential PET-MAD (36 atoms): 32 s on 16 vCPUs (AMD EPYC).", "r²SCAN relaxation of a fault, with single points of it and of the perfect crystal, in the DFT code (36 atoms): 266 s on 16 vCPUs (AMD EPYC).", "a search of a guest's sites and forms on the learned potential PET-MAD (216 atoms): 397 s on 16 vCPUs (AMD EPYC).", "r²SCAN runs of the wide cell without a guest, in the DFT code, 2 runs (216 atoms): 26 to 139 s each on 16 vCPUs (AMD EPYC).", "r²SCAN relaxation and single point of a guest at one site, in the DFT code, 23 runs (217 atoms): 544 to 2,250 s each on 16 vCPUs (AMD EPYC, Intel Xeon).", "HSE06 single points on r²SCAN's structures, in the DFT code (217 atoms): 2,372 s on 32 vCPUs (Intel Xeon).", "PBEsol search for the perfect crystal's volume, in the DFT code (2 atoms): 4 s on 8 vCPUs (AMD EPYC).", "PBEsol single points on r²SCAN's structures, in the DFT code, 2 runs (217 atoms): 297 to 559 s each on 16 vCPUs (Intel Xeon)."]}